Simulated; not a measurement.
{"material": "I4/mmm TiGa₃(112) on R-3m B₆O(01-12)", "family": "metals on semiconductors and insulators", "design": {"substrate": "B6O", "film": "TiGa3", "fit": 1}, "method": "One abrupt interface between two stoichiometric slabs in vacuum, at 0 K, with the film strained to the substrate. Indices are on the axes of each space group's standard setting. Each crystal was relaxed beforehand in r²SCAN+rVV10 in VASP. The learned potential PET-MAD ranked its faces and endings, and with D3 chose the arrangement, and but for magnetic metals and some other magnets set the film's thinning and inner displacements and each slab's far face, which DFT holds as they are. r²SCAN+rVV10 in our DFT code (PAW, 480 eV, dipole correction) relaxed up to 6 Å on each side of the interface, and the same atoms of each slab alone, for up to three pairs of endings. The values are those of the pair with the highest work of separation less the cost of its two cuts, which is the potential's less what the bare slabs gain in DFT. Band edges are those of the unstrained bulk crystals in HSE06, plus any spin–orbit shift from r²SCAN in VASP, lined up by the atoms' potentials in each slab's middle, and followed to the interface along any field there.", "check_against_measurements": {"summary": "The barriers were compared with published measurements on 249 pairs, whatever face was measured and with a pair's two barriers related by its measured gap, and were 0.45 eV off for electrons and 0.53 for holes (root mean square), with the largest misses on wide gaps. Their differences between two substrates under one metal beat predicting none, though for electrons only narrowly without the gaps of over 5 eV, but those between two metals on one substrate didn't: they were 0.44 eV off against 0.38, though 70% of those measured at 0.2 eV or more had the right sign. The works were compared with those of 62 pairs, mostly from liquid drops on ceramics or glass and then raised by 28% (the median by which the solid metals' calculated surface energies exceed their liquids' measured surface tensions), and were 0.76 J/m² too high on average, most of all on nitrides, SiC and diamond, and their differences were worse than predicting none (1.04 against 0.54 J/m²). The dipole is unchecked. Where two metals' barriers were calculated to differ by 0.65 eV or more, the measured difference was typically a third of that, so a ranking of metals is the calculation's, and may not hold in real contacts. The 25 electron barriers that were calculated at 0.6 eV or less, with 1.5 eV or more for holes, were 0.5 eV too low on average. About a fifth of the library was added after this comparison: most of its magnets, ordered alloys and semimetals, every crystal of over 24 atoms, and those with Pr, Nd or a noble gas. Eleven electron barriers with those metals, seven of them Cr's, were then 0.77 eV off, or 0.43 without Cr on BN, which was 2.2 eV too low. Three more were stopped unfinished.", "properties": {"electron barrier": {"bar": "missed, with an error in a change of substrate of 0.63 eV, against a bar of 0.40 and 1.31 for predicting no change", "least_change_taken_as_resolved": "0.65 eV"}, "hole barrier": {"bar": "missed, with an error in a change of substrate of 0.80 eV, against a bar of 0.40 and 1.71 for predicting no change", "least_change_taken_as_resolved": "0.8 eV"}}, "failed": {"a barrier's change between two metals on one substrate": "an error of 0.44 eV, against a bar of 0.40 and 0.38 for predicting no change", "work of separation": "an error in a change of 1.04 J/m², against a bar of 0.45 and 0.54 for predicting no change"}}, "known_limit": "Against measurements of liquid metals on crystals with a gap, this method's works of separation did worse than predicting no change. They are those of ideal, clean faces, and can be many times the measured ones, above all on diamond, SiC and nitrides.", "warnings": ["Nothing tests how far the two crystals would react in time, or whether this interface could be grown. Other faces, endings or oxygen contents can give very different values."], "substrate": {"formula": "B6O", "space_group": "R-3m", "lattice_lengths_A": [5.373, 5.373, 12.259], "face": "(01-12)", "cells_in_the_ending": 1, "outer_planes_before_relaxing": "B₃, O at 0.6 Å, B₂ at 1.0 Å, B₂ at 1.5 Å", "on_the_relaxed_bare_face": "each element's outermost atom lies at a depth of 0.0 Å for B and 0.5 Å for O", "hse06_gap_eV": 2.8, "r2scan_rvv10_gap_without_spin_orbit_coupling_eV": 2.11, "spin_orbit_coupling_included": false, "bare_ionisation_energy_eV": 6.37, "bare_electron_affinity_eV": 3.56}, "film": {"formula": "TiGa3", "space_group": "I4/mmm", "lattice_lengths_A": [3.751, 3.751, 8.709], "face": "(112)", "cells_in_the_ending": 1, "outer_planes_before_relaxing": "TiGa₃, TiGa₃ at 2.3 Å", "on_the_relaxed_bare_face": "each element's outermost atom lies at a depth of 0.0 Å for Ga and 0.3 Å for Ti", "note": "The lattice lengths are the unstrained crystal's, and the bare levels the strained film's.", "bare_work_function_eV": 4.11}, "fit": "1 cell of TiGa₃(112) on 1 of B₆O(01-12), with [11-1] along [01-1-1], in 27.6 Å² and 94 atoms; the film is strained by +1.3% and +0.6% in the plane and −0.2% along its normal", "values": {"electron_barrier_eV": 1.19, "hole_barrier_eV": 1.62, "work_of_separation_J_per_m2": 3.02, "shortest_distance_across_A": 2.03, "interface_dipole_eV": -0.64}, "standard_errors": {}, "definitions": {"electron_barrier_eV": "The substrate's conduction edge less the Fermi level.", "hole_barrier_eV": "The Fermi level less the substrate's valence edge.", "work_of_separation_J_per_m2": "The energy to part the interface into two relaxed slabs, with the film still strained.", "shortest_distance_across_A": "The shortest distance between an atom of the substrate and one of the film.", "interface_dipole_eV": "How far joining raises the film's levels against the substrate's, from where a common vacuum level puts them."}, "search": ["the learned potential PET-MAD, with D3's dispersion, relaxed 32 placings, and has a work of separation of 3.40 J/m² for this one", "B₆O ends, before relaxing and in one cell of its face, in B₃, O at 0.6 Å, B₂ at 1.0 Å, B₂ at 1.5 Å", "TiGa₃ ends, before relaxing and in one cell of its face, in TiGa₃, TiGa₃ at 2.3 Å"], "other_endings": [], "bonding": "shortest distance across 2.03 Å (Ga–B, the film's atom first); contacts within 1.17 times their covalent radii and 0.7 Å of both atoms' shortest: Ga–B 10.9 per nm² at 2.03–2.12 Å, Ti–O 3.6 per nm² at 2.11 Å, Ti–B 3.6 per nm² at 2.73 Å", "structure": {"cell_A": [[5.13, 0.0, 0.0], [0.0, 5.373, 0.0], [0.0, 0.0, 44.8]], "symbols": "B B B O B B B B B B O B B B B B B O B B B B B B O B B B B B B O B B B B B B O B B B B B B O B B B B B B O B B B B B B O B B B B B B O B B B Ti Ga Ga Ga Ti Ga Ga Ga Ti Ga Ga Ga Ti Ga Ga Ga Ti Ga Ga Ga Ti Ga Ga Ga", "substrate_atoms": 70, "positions_from_the_learned_potential_A": [[0.87, 2.69, 7.06], [2.25, 1.88, 7.32], [2.25, 3.5, 7.33], [0.12, 0.0, 7.63], [0.74, 1.2, 7.98], [0.74, 4.17, 7.99], [3.31, 2.69, 8.42], [4.96, 2.69, 8.45], [2.32, 4.12, 8.92], [2.32, 1.25, 8.92], [2.94, 0.0, 9.38], [0.78, 3.56, 9.69], [0.78, 1.81, 9.69], [2.29, 2.69, 9.94], [3.66, 0.0, 10.67], [0.05, 4.48, 10.9], [0.05, 0.9, 10.9], [3.0, 2.69, 11.25], [3.64, 3.96, 11.69], [3.64, 1.41, 11.69], [0.98, 0.0, 12.13], [2.67, 0.0, 12.16], [0.01, 1.41, 12.6], [0.01, 3.96, 12.6], [0.63, 2.69, 13.05], [3.6, 0.89, 13.39], [3.6, 4.48, 13.39], [5.11, 0.0, 13.64], [1.34, 2.69, 14.36], [2.86, 1.8, 14.61], [2.86, 3.58, 14.61], [0.69, 0.0, 14.95], [1.32, 1.27, 15.4], [1.32, 4.1, 15.4], [3.79, 2.69, 15.84], [0.35, 2.69, 15.87], [2.82, 4.1, 16.31], [2.82, 1.27, 16.31], [3.44, 0.0, 16.75], [1.28, 3.58, 17.1], [1.28, 1.8, 17.1], [2.8, 2.69, 17.35], [4.15, 0.0, 18.06], [0.54, 4.48, 18.31], [0.54, 0.89, 18.31], [3.51, 2.69, 18.65], [4.13, 3.96, 19.1], [4.13, 1.41, 19.1], [1.47, 0.0, 19.54], [3.16, 0.0, 19.57], [0.5, 1.41, 20.01], [0.5, 3.96, 20.01], [1.13, 2.69, 20.46], [4.09, 0.89, 20.79], [4.09, 4.48, 20.79], [0.47, 0.0, 21.04], [1.83, 2.69, 21.77], [3.35, 1.8, 22.0], [3.35, 3.58, 22.0], [1.17, 5.37, 22.36], [1.8, 1.27, 22.81], [1.81, 4.11, 22.8], [4.29, 2.69, 23.22], [0.83, 2.69, 23.28], [3.34, 4.12, 23.69], [3.34, 1.24, 23.69], [3.91, 0.0, 24.19], [1.81, 3.56, 24.47], [1.82, 1.84, 24.48], [3.32, 2.67, 24.68], [0.52, 2.99, 37.46], [0.88, 0.3, 37.74], [3.18, 4.26, 37.62], [3.18, 1.73, 37.62], [4.34, 0.31, 35.46], [4.27, 2.99, 35.3], [1.74, 1.65, 35.36], [1.74, 4.33, 35.36], [2.9, 3.0, 33.11], [2.9, 0.31, 33.11], [0.34, 4.34, 33.11], [0.34, 1.65, 33.11], [1.48, 0.31, 30.84], [1.53, 2.99, 30.88], [4.04, 1.66, 30.88], [4.04, 4.33, 30.88], [0.12, 2.99, 28.7], [5.03, 0.3, 28.69], [2.56, 4.39, 28.5], [2.59, 1.69, 28.55], [3.69, 0.45, 26.27], [4.01, 3.08, 26.54], [1.04, 1.46, 26.42], [1.11, 4.34, 26.29]], "relaxed_positions_A": [[0.87, 2.69, 7.06], [2.25, 1.88, 7.32], [2.25, 3.5, 7.33], [0.12, 0.0, 7.63], [0.74, 1.2, 7.98], [0.74, 4.17, 7.99], [3.31, 2.69, 8.42], [4.96, 2.69, 8.45], [2.32, 4.12, 8.92], [2.32, 1.25, 8.92], [2.94, 0.0, 9.38], [0.78, 3.56, 9.69], [0.78, 1.81, 9.69], [2.29, 2.69, 9.94], [3.66, 0.0, 10.67], [0.05, 4.48, 10.9], [0.05, 0.9, 10.9], [3.0, 2.69, 11.25], [3.64, 3.96, 11.69], [3.64, 1.41, 11.69], [0.98, 0.0, 12.13], [2.67, 0.0, 12.16], [0.01, 1.41, 12.6], [0.01, 3.96, 12.6], [0.63, 2.69, 13.05], [3.6, 0.89, 13.39], [3.6, 4.48, 13.39], [5.11, 0.0, 13.64], [1.34, 2.69, 14.36], [2.86, 1.8, 14.61], [2.86, 3.58, 14.61], [0.69, 0.0, 14.95], [1.32, 1.27, 15.4], [1.32, 4.1, 15.4], [3.79, 2.69, 15.84], [0.35, 2.69, 15.87], [2.82, 4.1, 16.31], [2.82, 1.27, 16.31], [3.44, 0.0, 16.75], [1.28, 3.58, 17.1], [1.28, 1.8, 17.1], [2.8, 2.69, 17.35], [4.15, 0.0, 18.06], [0.54, 4.48, 18.31], [0.54, 0.89, 18.31], [3.51, 2.69, 18.65], [4.13, 3.96, 19.1], [4.13, 1.41, 19.1], [1.47, 0.0, 19.54], [3.16, 0.0, 19.57], [0.5, 1.41, 20.01], [0.5, 3.96, 20.01], [1.13, 2.69, 20.47], [4.09, 0.89, 20.8], [4.09, 4.48, 20.8], [0.48, 0.0, 21.05], [1.83, 2.69, 21.78], [3.35, 1.8, 22.02], [3.35, 3.58, 22.02], [1.18, 5.38, 22.36], [1.8, 1.27, 22.82], [1.81, 4.11, 22.81], [4.29, 2.69, 23.23], [0.84, 2.7, 23.28], [3.34, 4.13, 23.71], [3.34, 1.25, 23.71], [3.9, 0.01, 24.21], [1.82, 3.57, 24.49], [1.82, 1.84, 24.5], [3.33, 2.68, 24.71], [0.51, 2.98, 37.5], [0.87, 0.29, 37.78], [3.17, 4.25, 37.66], [3.17, 1.72, 37.67], [4.33, 0.29, 35.5], [4.26, 2.98, 35.35], [1.73, 1.64, 35.4], [1.73, 4.32, 35.4], [2.89, 2.98, 33.16], [2.89, 0.3, 33.16], [0.32, 4.32, 33.16], [0.32, 1.64, 33.16], [1.48, 0.29, 30.88], [1.52, 2.98, 30.93], [4.05, 1.63, 30.9], [4.04, 4.31, 30.89], [0.16, 2.94, 28.72], [5.09, 0.26, 28.68], [2.6, 4.34, 28.55], [2.63, 1.68, 28.58], [3.73, 0.4, 26.28], [4.08, 3.04, 26.56], [1.11, 1.45, 26.46], [1.15, 4.33, 26.34]], "largest_force_eV_per_A": 0.013}, "run_times": ["structure search with the learned potential PET-MAD and D3 (94 atoms): 227 s on 16 vCPUs (AMD EPYC).", "r²SCAN+rVV10 potentials and edges of a bulk crystal in our DFT code (14 atoms): 4 s on 16 vCPUs (AMD EPYC).", "HSE06 band edges of a bulk crystal in our DFT code (14 atoms): 8 s on 16 vCPUs (Intel Xeon).", "r²SCAN+rVV10 relaxation of a slab in our DFT code, 3 runs (24 to 94 atoms): 45 to 135 s each on 16 vCPUs (AMD EPYC, Intel Xeon).", "r²SCAN+rVV10 single point of a slab in our DFT code, 3 runs (24 to 94 atoms): 16 to 81 s each on 16 vCPUs (AMD EPYC)."]}